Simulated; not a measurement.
{"material": "Cc Cu₂SiSe₃(010) on I-42d ZnGeAs₂(110)", "family": "junctions of semiconductors and insulators", "design": {"substrate": "ZnGeAs2", "film": "Cu2SiSe3", "fit": 1}, "method": "One abrupt interface between two stoichiometric slabs in vacuum, at 0 K, with the film strained to the substrate. Indices are on the axes of each space group's standard setting. Each crystal was relaxed beforehand in r²SCAN+rVV10 in VASP. The learned potential PET-MAD ranked its faces and endings, and with D3 chose the arrangement, and but for magnetic metals and some other magnets set the film's thinning and inner displacements and each slab's far face, which DFT holds as they are. r²SCAN+rVV10 in our DFT code (PAW, 480 eV, dipole correction) relaxed up to 6 Å on each side of the interface, and the same atoms of each slab alone, for up to three pairs of endings. The values are those of the pair with the highest work of separation less the cost of its two cuts, which is the potential's less what the bare slabs gain in DFT. Band edges are those of the unstrained bulk crystals in HSE06, plus any spin–orbit shift from r²SCAN in VASP, lined up by the atoms' potentials in each slab's middle, and followed to the interface along any field there.", "check_against_measurements": {"summary": "The valence offsets were compared with published measurements on 103 pairs, whatever face was measured, and the conduction offsets on 40, many of them derived from measured gaps. They were 0.91 and 0.93 eV off (root mean square). Half of the valence offsets were within 0.38 eV, but 19 missed by over 1 eV, and the worst by 3.9 eV. Sorted afterwards, those with a face that is said to be made neutral by a partly filled plane, or with a warning of a field, did no better than predicting no change, and those with a gap of over 6 eV were about 1.2 eV off. The work and the dipole are unchecked. About a fifth of the library was added after this comparison: most of its magnets, ordered alloys and semimetals, every crystal of over 24 atoms, and those with Pr, Nd or a noble gas.", "properties": {"valence offset": {"bar": "missed, with a mean error in a change of 0.92 eV, against a bar of 0.35 and 1.76 for predicting no change", "least_change_taken_as_resolved": "0.95 eV"}, "conduction offset": {"bar": "missed, with a mean error in a change of 0.70 eV, against a bar of 0.35 and 1.42 for predicting no change", "least_change_taken_as_resolved": "0.95 eV"}}}, "known_limit": "Our DFT code often warns that a k-mesh, which is shifted off Γ, lacks the crystal's symmetry. For 107 bulk crystals with that warning, the HSE06 gaps were within 0.1 eV of VASP's. Its effect on the slabs is untested.", "warnings": ["Nothing tests how far the two crystals would react in time, or whether this interface could be grown. Other faces, endings or oxygen contents can give very different values."], "substrate": {"formula": "ZnGeAs2", "space_group": "I-42d", "lattice_lengths_A": [5.655, 5.655, 11.166], "face": "(110)", "cells_in_the_ending": 1, "outer_planes_before_relaxing": "ZnGeAs₂, ZnGeAs₂ at 2.0 Å", "on_the_relaxed_bare_face": "each element's outermost atom lies at a depth of 0.0 Å for As, 0.8 Å for Zn and 0.8 Å for Ge", "hse06_gap_eV": 1.02, "r2scan_rvv10_gap_without_spin_orbit_coupling_eV": 0.65, "spin_orbit_coupling_included": true, "bare_ionisation_energy_eV": 5.15, "bare_electron_affinity_eV": 4.12}, "film": {"formula": "Cu2SiSe3", "space_group": "Cc", "lattice_lengths_A": [6.653, 11.686, 6.659], "face": "(010)", "cells_in_the_ending": 1, "outer_planes_before_relaxing": "CuSiSe₂, Cu₂Se₂ at 2.0 Å", "on_the_relaxed_bare_face": "each element's outermost atom lies at a depth of 0.0 Å for Se, 0.8 Å for Cu and 0.8 Å for Si", "note": "The lattice lengths are the unstrained crystal's, and the bare levels the strained film's.", "hse06_gap_eV": 1.41, "r2scan_rvv10_gap_without_spin_orbit_coupling_eV": 0.71, "spin_orbit_coupling_included": true, "bare_ionisation_energy_eV": 5.55, "bare_electron_affinity_eV": 4.13}, "fit": "1 cell of Cu₂SiSe₃(010) on 1 of ZnGeAs₂(110), with [100] along [1-11], in 44.6 Å² and 96 atoms; the film is strained by +3.4% and +2.8% in the plane and −2.1% along its normal", "values": {"valence_offset_eV": -0.09, "conduction_offset_eV": 0.31, "work_of_separation_J_per_m2": 1.43, "shortest_distance_across_A": 2.34, "interface_dipole_eV": 0.32, "alignment": "between types I and II, as the two valence edges are nearly level"}, "standard_errors": {}, "definitions": {"valence_offset_eV": "The film's valence edge less the substrate's.", "conduction_offset_eV": "The film's conduction edge less the substrate's.", "work_of_separation_J_per_m2": "The energy to part the interface into two relaxed slabs, with the film still strained.", "shortest_distance_across_A": "The shortest distance between an atom of the substrate and one of the film.", "interface_dipole_eV": "How far joining raises the film's levels against the substrate's, from where a common vacuum level puts them."}, "search": ["the learned potential PET-MAD, with D3's dispersion, relaxed 32 placings, and has a work of separation of 1.42 J/m² for this one", "ZnGeAs₂ ends, before relaxing and in one cell of its face, in ZnGeAs₂, ZnGeAs₂ at 2.0 Å", "Cu₂SiSe₃ ends, before relaxing and in one cell of its face, in CuSiSe₂, Cu₂Se₂ at 2.0 Å"], "other_endings": [], "bonding": "shortest distance across 2.34 Å (Cu–As, the film's atom first); contacts within 1.17 times their covalent radii and 0.7 Å of both atoms' shortest: Cu–As 2.2 per nm² at 2.34 Å, Si–As 2.2 per nm² at 2.36 Å, Se–Zn 2.2 per nm² at 2.47 Å, Se–Ge 2.2 per nm² at 2.48 Å", "structure": {"cell_A": [[6.867, 0.0, 0.0], [-2.21, 6.502, 0.0], [0.0, 0.0, 60.48]], "symbols": "As Zn Ge As As Zn Ge As As Zn Ge As As Zn Ge As As Zn Ge As As Zn Ge As As Zn Ge As As Zn Ge As As Zn Ge As As Zn Ge As As Zn Ge As As Zn Ge As Se Se Si Cu Se Cu Cu Se Cu Si Se Se Se Se Si Cu Se Cu Cu Se Cu Si Se Se Se Se Si Cu Se Cu Cu Se Cu Si Se Se Se Se Si Cu Se Cu Cu Se Cu Si Se Se", "substrate_atoms": 48, "positions_from_the_learned_potential_A": [[1.35, 3.98, 7.51], [-0.75, 3.07, 8.29], [1.51, 6.15, 8.31], [5.85, 0.65, 7.75], [2.32, 0.85, 9.86], [2.26, 3.31, 9.74], [-2.17, 6.49, 9.85], [4.6, 4.05, 9.89], [5.75, 0.8, 11.87], [1.24, 6.5, 11.88], [5.75, 3.24, 11.87], [1.19, 4.05, 11.85], [4.63, 4.06, 13.86], [0.0, -0.0, 13.87], [2.33, 3.25, 13.87], [2.3, 0.81, 13.87], [1.2, 4.07, 15.86], [-1.11, 3.25, 15.87], [3.43, -0.0, 15.87], [5.73, 0.81, 15.87], [2.3, 0.81, 17.86], [2.33, 3.25, 17.87], [0.0, -0.0, 17.87], [4.63, 4.07, 17.87], [5.73, 0.81, 19.86], [1.22, 6.5, 19.87], [-1.11, 3.25, 19.87], [1.19, 4.06, 19.87], [4.63, 4.06, 21.86], [0.0, -0.0, 21.86], [2.33, 3.25, 21.86], [2.3, 0.81, 21.87], [1.2, 4.07, 23.86], [-1.11, 3.25, 23.86], [3.43, 0.0, 23.86], [5.73, 0.81, 23.87], [2.3, 0.82, 25.86], [2.34, 3.25, 25.85], [-0.0, 0.0, 25.86], [4.63, 4.07, 25.86], [5.72, 0.82, 27.85], [3.43, 0.01, 27.86], [5.75, 3.27, 27.88], [1.19, 4.07, 27.85], [4.71, 4.03, 29.94], [4.63, 6.47, 29.83], [2.41, 3.25, 29.78], [2.29, 0.8, 29.87], [2.44, 0.9, 52.97], [4.66, 3.94, 52.82], [2.77, 2.96, 52.17], [-1.64, 6.19, 52.1], [1.23, 4.07, 50.98], [3.42, 0.02, 50.94], [-1.03, 3.19, 50.84], [5.78, 0.75, 50.76], [2.29, 3.12, 49.05], [0.1, 0.07, 48.97], [2.29, 0.71, 48.93], [4.65, 4.13, 48.9], [5.76, 0.86, 47.08], [1.2, 3.94, 47.03], [-0.99, 3.31, 47.03], [1.22, 6.37, 47.01], [4.69, 3.99, 45.21], [-2.13, 6.4, 45.18], [2.41, 3.15, 45.08], [2.37, 0.74, 45.06], [5.76, 3.11, 43.26], [3.55, 0.06, 43.24], [5.74, 0.69, 43.25], [1.21, 4.11, 43.19], [2.32, 0.86, 41.36], [4.64, 3.94, 41.31], [2.44, 3.31, 41.32], [4.66, 6.37, 41.29], [1.26, 3.99, 39.5], [1.31, 6.4, 39.47], [-1.03, 3.15, 39.37], [5.8, 0.74, 39.34], [2.32, 3.11, 37.54], [0.12, 0.06, 37.52], [2.31, 0.69, 37.53], [4.65, 4.11, 37.47], [5.76, 0.86, 35.65], [1.19, 3.96, 35.6], [-0.99, 3.31, 35.6], [1.22, 6.37, 35.58], [4.69, 3.98, 33.79], [-2.09, 6.38, 33.78], [2.41, 3.15, 33.68], [2.37, 0.75, 33.62], [5.79, 3.14, 31.83], [3.48, 0.04, 31.77], [5.7, 0.7, 31.88], [1.23, 4.12, 31.79]], "relaxed_positions_A": [[1.35, 3.98, 7.51], [-0.75, 3.07, 8.29], [1.51, 6.15, 8.31], [5.85, 0.65, 7.75], [2.32, 0.85, 9.86], [2.26, 3.31, 9.74], [-2.17, 6.49, 9.85], [4.6, 4.05, 9.89], [5.75, 0.8, 11.87], [1.24, 6.5, 11.88], [5.75, 3.24, 11.87], [1.19, 4.05, 11.85], [4.63, 4.06, 13.86], [0.0, 0.0, 13.87], [2.33, 3.25, 13.87], [2.3, 0.81, 13.87], [1.2, 4.07, 15.86], [-1.11, 3.25, 15.87], [3.43, 0.0, 15.87], [5.73, 0.81, 15.87], [2.3, 0.81, 17.86], [2.33, 3.25, 17.87], [0.0, 0.0, 17.87], [4.63, 4.07, 17.87], [5.73, 0.81, 19.86], [1.22, 6.5, 19.87], [-1.11, 3.25, 19.87], [1.19, 4.06, 19.87], [4.63, 4.06, 21.86], [0.0, 0.0, 21.86], [2.33, 3.25, 21.86], [2.3, 0.81, 21.87], [1.2, 4.07, 23.86], [-1.11, 3.25, 23.86], [3.43, 0.0, 23.86], [5.73, 0.81, 23.87], [2.29, 0.81, 25.86], [2.34, 3.25, 25.86], [-0.0, 0.0, 25.86], [4.63, 4.07, 25.87], [5.73, 0.83, 27.85], [3.43, 0.01, 27.86], [5.75, 3.26, 27.88], [1.19, 4.07, 27.85], [4.71, 4.03, 29.94], [4.64, 6.47, 29.82], [2.41, 3.25, 29.79], [2.29, 0.8, 29.89], [2.45, 0.89, 52.97], [4.66, 3.93, 52.83], [2.77, 2.95, 52.17], [-1.64, 6.19, 52.11], [1.24, 4.07, 50.99], [3.42, 0.01, 50.95], [-1.03, 3.18, 50.85], [5.79, 0.74, 50.77], [2.3, 3.12, 49.06], [0.1, 0.07, 48.97], [2.29, 0.7, 48.93], [4.66, 4.12, 48.91], [5.76, 0.85, 47.09], [1.21, 3.93, 47.03], [-0.99, 3.31, 47.04], [1.23, 6.36, 47.01], [4.7, 3.98, 45.22], [-2.12, 6.4, 45.19], [2.41, 3.14, 45.09], [2.37, 0.73, 45.06], [5.76, 3.1, 43.27], [3.55, 0.06, 43.25], [5.75, 0.68, 43.25], [1.22, 4.1, 43.2], [2.33, 0.85, 41.37], [4.64, 3.93, 41.32], [2.45, 3.31, 41.32], [4.66, 6.36, 41.3], [1.26, 3.98, 39.51], [1.31, 6.4, 39.48], [-1.02, 3.14, 39.37], [5.8, 0.73, 39.35], [2.33, 3.1, 37.55], [0.12, 0.06, 37.53], [2.31, 0.68, 37.54], [4.65, 4.1, 37.48], [5.76, 0.85, 35.65], [1.21, 3.95, 35.61], [-0.98, 3.3, 35.61], [1.23, 6.37, 35.58], [4.7, 3.97, 33.79], [-2.1, 6.38, 33.76], [2.42, 3.14, 33.68], [2.37, 0.73, 33.63], [5.8, 3.15, 31.81], [3.49, 0.04, 31.78], [5.7, 0.71, 31.88], [1.23, 4.12, 31.8]], "largest_force_eV_per_A": 0.01}, "run_times": ["structure search with the learned potential PET-MAD and D3 (96 atoms): 218 s on 16 vCPUs (AMD EPYC).", "r²SCAN+rVV10 potentials and edges of a bulk crystal in our DFT code, 2 runs (8 to 12 atoms): 7 to 14 s each on 16 vCPUs (AMD EPYC, Intel Xeon).", "HSE06 band edges of a bulk crystal in our DFT code, 2 runs (8 to 12 atoms): 28 to 31 s each on 16 vCPUs (AMD EPYC, Intel Xeon).", "r²SCAN+rVV10 relaxation of a slab in our DFT code, 3 runs (48 to 96 atoms): 90 to 370 s each on 16 vCPUs (AMD EPYC).", "r²SCAN+rVV10 single point of a slab in our DFT code, 3 runs (48 to 96 atoms): 35 to 177 s each on 16 vCPUs (AMD EPYC, Intel Xeon)."]}